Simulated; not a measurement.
{"property": "nucleation of a metal on a surface: a small cluster, flat against heaped", "metal": "Cu", "atoms": 4, "substrate": "Pt(111)", "series": ["Cu clusters on Pt(111), by the number of atoms", "Clusters of 4 atoms on Pt(111), by the metal", "Clusters of 4 Cu atoms, by the substrate"], "slab": "The slab was cut from the bulk crystal, and its lowest 32 atoms are held. Its cell has 64 atoms.", "method": "Plane-wave PAW DFT, with a dipole correction, a 3×3 k-mesh and 0.15 eV of Gaussian smearing, from which the energies are extrapolated to none. r²SCAN+rVV10 (cutoff 570 eV) chose the structures. RPBE (420 eV) and PBEsol (420 eV) relaxed those again wherever they give a value, with no wider search. Each of these has its own lattice constant. In the DFT code each final energy had a search for lower electronic states with collinear spins, which doesn't try every magnetic order. There is no spin–orbit, zero-point or thermal term, and no vibrations were calculated. The free atom is in each method's lowest state, which needn't be the real atom's.", "search": "The learned potentials PET-MAD-S v1.6.0 and PET-OMat-S v1.0.0 (with D3) relaxed 200 random, grown and altered starts, and any that split or came within 4.3 Å of its periodic image was dropped. r²SCAN+rVV10 at 450 eV on a 2×2 k-mesh shifted off Γ began to relax 15 of their low structures, and went on with 7, of which 3 had the full settings. A potential also chose some of the relaxations' steps, but every structure here ends on DFT's own forces (at most 0.06 eV/Å, or 0.08 in the other relaxed methods).", "definitions": "A cluster is heaped if an atom sits on top of others, or stands over 1.2 Å above one and clearly further from the slab, so an upright one counts. Any other is called flat, and can be tilted, puckered or even three-dimensional. Either may be a saddle. One under which a bond of the slab has parted counts apart, as reacted. Reactions, alloying and defects weren't searched for. But for their difference, the energies are of the lower of flat and heaped, and a positive binding is a gain.", "known_errors": "This method missed our own marks against measurements. In r²SCAN+rVV10, dimers' binding on metals had a median error of 47% (0.09 eV; always guessing the measured median gives 34%), too strong in 6 of 14, with the right sign in 10 of 11 changes over 0.1 eV. Lone atoms' binding, nearly all on metals, had a median error of 26% (0.53 eV; always guessing the measured median gives 15%), too strong in 21 of 26, with the right sign in 48 of 62 changes over 0.1 eV. Whether the flat cluster of six is the lower gave the observed wetting in 50 of 59 pairs, and wrongly said 'wets' in 9 and 'does not wet' in 0, while guessing that metals alone are wetted gets 50. No nitride, silica or passivated face was among these. A search of twice the effort from another seed, on 25 random pairs of this sort, ended over 0.1 eV lower for 8 of 129 structures and as much higher for 1 (by at most 1.2 eV, or 11% of that one's binding against free atoms). It found 6 forms that the first hadn't, and missed 3. With a denser mesh (and a metal one layer thicker) or a wider sheet, the binding per atom of 12 clusters of four against free atoms moved by at most 0.09 eV (2%). Heaped less flat moved by at most 0.11 eV (10% of its mean size), but for one case whose new search missed the lowest heap, by 2.0 eV.", "doubts": ["Some of these results are doubtful; see the notes after them."], "energies_eV": {"heaped less flat, for the whole cluster (positive if flat is lower)": {"r²SCAN+rVV10": 0.89, "RPBE": 0.55, "PBEsol": 0.83}, "binding per atom, against lone adatoms": {"r²SCAN+rVV10": 0.19, "RPBE": 0.12, "PBEsol": 0.22}, "binding of the last atom, against a lone adatom": {"r²SCAN+rVV10": 0.3, "RPBE": 0.18, "PBEsol": 0.34}, "energy per atom over the bulk metal": {"r²SCAN+rVV10": 0.22, "RPBE": 0.13, "PBEsol": 0.26}, "binding per atom, against free atoms": {"r²SCAN+rVV10": 3.92, "RPBE": 2.91, "PBEsol": 3.82}, "binding against two clusters, of 2 and 2 atoms": {"r²SCAN+rVV10": 0.59, "RPBE": 0.39, "PBEsol": 0.64}}, "agreement_on_the_sign": {"heaped less flat, for the whole cluster (positive if flat is lower)": "all 3 methods agree", "binding per atom, against lone adatoms": "all 3 methods agree"}, "structures_in_r²SCAN+rVV10": {"surface_cell_ang": [[11.1, 0.0], [5.55, 9.62]], "flat": {"shape": "planar", "raised_atoms": 0, "distances_between_neighbours_ang": [2.46, 2.52, 2.52, 2.54, 2.54], "each_atom's_nearest_in_the_slab_ang": ["Pt 2.52, Pt 2.54, Pt 2.57", "Pt 2.52, Pt 2.54, Pt 2.57", "Pt 2.48, Pt 2.55, Pt 2.55", "Pt 2.48, Pt 2.48, Pt 2.58"], "heights_over_the_clean_slab's_highest_atom_but_H_ang": [1.92, 1.92, 1.91, 1.91], "largest_move_of_a_slab_atom_but_H_ang": 0.13, "bader_charge_e": 0.98, "atoms'_Hirshfeld_moments_muB": [0.0, 0.0, 0.0, 0.0], "moment_of_the_cell_muB": 0.0, "work_function_eV": 4.87, "binding_within_the_cluster_lifted_off_and_frozen_eV": 6.31, "binding_of_that_frozen_cluster_to_the_slab_eV": 9.38, "distance_to_its_periodic_image_ang": 7.6, "atoms_from_its_middle_ang": ["Cu 0.61 1.07 0.01", "Cu -0.62 -1.06 0.01", "Cu -1.91 1.10 -0.01", "Cu 1.92 -1.11 0.00"], "nearest_slab_atoms_ang": ["Pt -0.69 0.40 -2.05", "Pt 2.17 0.47 -1.91", "Pt 0.68 -2.11 -1.91", "Pt -3.52 0.39 -1.85", "Pt -2.10 2.85 -1.85", "Pt -2.12 -2.05 -1.84", "Pt 0.71 2.86 -1.84", "Pt 3.49 -2.02 -1.83"]}, "heaped": {"shape": "three-dimensional", "raised_atoms": 1, "distances_between_neighbours_ang": [2.36, 2.36, 2.36, 2.54, 2.54, 2.54], "each_atom's_nearest_in_the_slab_ang": ["Pt 2.53, Pt 2.53, Pt 2.55", "Pt 2.53, Pt 2.53, Pt 2.55", "Pt 4.16", "Pt 2.53, Pt 2.53, Pt 2.55"], "heights_over_the_clean_slab's_highest_atom_but_H_ang": [1.92, 1.92, 3.76, 1.92], "largest_move_of_a_slab_atom_but_H_ang": 0.1, "bader_charge_e": 0.84, "atoms'_Hirshfeld_moments_muB": [0.0, 0.0, 0.0, 0.0], "moment_of_the_cell_muB": 0.0, "work_function_eV": 4.69, "binding_within_the_cluster_lifted_off_and_frozen_eV": 5.95, "binding_of_that_frozen_cluster_to_the_slab_eV": 8.84, "distance_to_its_periodic_image_ang": 8.6, "atoms_from_its_middle_ang": ["Cu 0.00 1.47 -0.46", "Cu 1.27 -0.73 -0.46", "Cu 0.00 0.00 1.38", "Cu -1.27 -0.73 -0.46"], "nearest_slab_atoms_ang": ["Pt 1.47 0.85 -2.42", "Pt -1.47 0.85 -2.42", "Pt 0.00 -1.70 -2.42", "Pt -2.80 -1.62 -2.29", "Pt 2.80 -1.62 -2.29", "Pt 0.00 3.24 -2.29"]}}, "lone_adatom": {"binding_against_the_free_atom_eV": {"r²SCAN+rVV10": 3.73, "RPBE": 2.79, "PBEsol": 3.6}, "in_r²SCAN+rVV10": {"each_atom's_nearest_in_the_slab_ang": ["Pt 2.46, Pt 2.47, Pt 2.47"], "heights_over_the_clean_slab's_highest_atom_but_H_ang": [1.83], "largest_move_of_a_slab_atom_but_H_ang": 0.08, "bader_charge_e": 0.39, "atoms'_Hirshfeld_moments_muB": [0.0], "moment_of_the_cell_muB": 0.0, "work_function_eV": 5.26}}, "free_atom's_unpaired_electrons": {"r²SCAN+rVV10": 1.0, "RPBE": 1.0, "PBEsol": 1.0}, "bulk_metal_cohesive_energy_eV": {"r²SCAN+rVV10": 4.14, "RPBE": 3.04, "PBEsol": 4.08}, "clean_slab_in_r²SCAN+rVV10": {"work_function_eV": 5.83}, "other_runs": "Those of the lone adatom, the clean slab and the other references are in this pair's record of two atoms, and each smaller cluster's in its own.", "notes_on_the_results": {"doubts": ["The program questioned the state or energy of the lone adatom in r²SCAN+rVV10 (unconfirmed_nonmagnetic_state), the flat cluster of 3 in r²SCAN+rVV10 (unconfirmed_nonmagnetic_state), the heaped cluster of 3 in r²SCAN+rVV10 (unconfirmed_nonmagnetic_state), the flat cluster in r²SCAN+rVV10 (unconfirmed_nonmagnetic_state), the heaped cluster in r²SCAN+rVV10 (unconfirmed_nonmagnetic_state) and the clean slab in r²SCAN+rVV10 (unconfirmed_nonmagnetic_state)."]}, "run_times": ["search for a cluster's structures on the learned potential PET-MAD-S v1.6.0 (68 atoms): 411 s on 8 vCPUs (AMD EPYC).", "search for a cluster's structures on the learned potential PET-OMat-S v1.0.0 (68 atoms): 123 s on 8 vCPUs (AMD EPYC).", "r²SCAN+rVV10 points of a first look at a cluster (first steps chosen on PET-MAD-S v1.6.0, corrected to them), in the DFT code, 7 runs (68 atoms): 78 to 207 s each on 8 vCPUs (AMD EPYC, Intel Xeon).", "r²SCAN+rVV10 points of a first look at a cluster (first steps chosen on PET-OMat-S v1.0.0, corrected to them), in the DFT code, 8 runs (68 atoms): 75 to 259 s each on 8 vCPUs (AMD EPYC, Intel Xeon).", "r²SCAN+rVV10 points that relax a cluster (first steps chosen on PET-OMat-S v1.0.0, corrected to them), in the DFT code (68 atoms): 76 s on 8 vCPUs (Intel Xeon).", "r²SCAN+rVV10 points that relax a cluster, with the search for lower states (first steps chosen on PET-MAD-S v1.6.0, corrected to them), in the DFT code, 3 runs (68 atoms): 1,420 to 4,587 s each on 16 vCPUs (AMD EPYC, Intel Xeon).", "RPBE points that relax a cluster, with the search for lower states (first steps chosen on PET-MAD-S v1.6.0, corrected to them), in the DFT code, 2 runs (68 atoms): 267 to 603 s each on 16 vCPUs (AMD EPYC, Intel Xeon).", "PBEsol points that relax a cluster, with the search for lower states (first steps chosen on PET-MAD-S v1.6.0, corrected to them), in the DFT code, 2 runs (68 atoms): 260 to 360 s each on 16 vCPUs (AMD EPYC, Intel Xeon).", "r²SCAN+rVV10 single points of a cluster lifted off its slab, with the search for lower states, in the DFT code, 2 runs (4 atoms): 92 to 140 s each on 8 vCPUs (Intel Xeon)."]}